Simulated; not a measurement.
{"formula": "La3Cu4P4F2", "space_group": "I4/mmm", "property": "plasma frequency and Fermi velocity", "method": {"name": "r²SCAN", "program": "The DFT code and BoltzTraP2 26.3.1", "known_error": "In our tests on 28 metals, its plasma frequencies missed the measured ones by 13% in the median and were mostly too high, most of all in the magnets Fe and FeSn, at 1.7 and 2.6 times the measured."}, "notes": ["BoltzTraP2 interpolated the bands from 4468 irreducible k-points. The sums over the Fermi surface are at 300 K, without spin–orbit coupling. The plasma frequency is Drude's, unscreened. All electrons are taken to have one mean free path λ, which isn't calculated. Correlations that make electrons heavier are left out."], "structure": {"cell": {"a": 3.919, "c": 28.331}, "sites": [["La", "2a", 0, 0, 0], ["La", "4e", 0, 0, 0.3084], ["Cu", "8g", 0, 0.5, 0.0989], ["P", "4e", 0, 0, 0.1481], ["P", "4e", 0, 0, 0.4465], ["F", "4d", 0, 0.5, 0.25]], "relaxed_in": "r²SCAN", "starting_structure": "a guess, made by putting other elements into another crystal's structure, and relaxing or resizing it with learned potentials"}, "values": {"plasma_frequency_eV": 1.98, "rms_fermi_velocity_1e5_m_per_s": 3.82, "resistivity_times_mean_free_path_1e-16_ohm_m2": 50.0, "lowest_plasma_frequency_eV": 0.35, "highest_plasma_frequency_eV": 2.41, "resistivity_times_mean_free_path_along_best_axis_1e-16_ohm_m2": 33.9, "resistivity_times_mean_free_path_along_worst_axis_1e-16_ohm_m2": 898}, "ground_state": {"method": "r²SCAN", "program": "dft", "energy_above_hull_meV_per_atom": 5, "magnetic_order": "none"}, "notes_on_the_results": {"notes": ["The plasma frequency is 2.41 eV in the ab plane and 0.35 along c, with a root mean square of 1.98. On their own k-mesh, these sums have 0.17 states per eV and atom at the Fermi level.", "The resistivity times λ is 33.9 × 10⁻¹⁶ Ω m² in the ab plane and 898 along c, with a harmonic mean of 50.0."]}, "run_times": {"this_property": ["r²SCAN single point with band energies (13 atoms, 200 k-points, bands at 45 k-points): 29 s on 4 vCPUs (AMD EPYC).", "r²SCAN single point with band energies, 14 runs (13 atoms, 200 k-points): from 13 s (bands at 119 k-points) to 42 s (bands at 1,117 k-points) on 16 vCPUs (AMD EPYC), summing to 6.4 min.", "BoltzTraP2, band interpolation and Boltzmann transport, 5 runs (13 atoms, 6 bands): from 3 s (45 irreducible k-points) to 24 s (1,596 irreducible k-points) on 4 vCPUs (AMD EPYC), summing to 41 s.", "BoltzTraP2, band interpolation and Boltzmann transport (13 atoms, 6 bands, 4,468 irreducible k-points): 1.7 min on 32 vCPUs (AMD EPYC).", "Together these used 2.7 vCPU-hours."]}}